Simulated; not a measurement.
{"material": "P-3m1 Ge₂Sb₂Te₅(0001) on P4mm BaTiO₃(110)", "family": "junctions of semiconductors and insulators", "design": {"substrate": "BaTiO3", "film": "Ge2Sb2Te5", "fit": 1}, "method": "One abrupt interface between two stoichiometric slabs in vacuum, at 0 K, with the film strained to the substrate. Indices are on the axes of each space group's standard setting. Each crystal was relaxed beforehand in r²SCAN+rVV10 in VASP. The learned potential PET-MAD ranked its faces and endings, and with D3 chose the arrangement, and but for magnetic metals and some other magnets set the film's thinning and inner displacements and each slab's far face, which DFT holds as they are. r²SCAN+rVV10 in our DFT code (PAW, 480 eV, dipole correction) relaxed up to 6 Å on each side of the interface, and the same atoms of each slab alone, for up to three pairs of endings. The values are those of the pair with the highest work of separation less the cost of its two cuts, which is the potential's less what the bare slabs gain in DFT. Band edges are those of the unstrained bulk crystals in HSE06, plus any spin–orbit shift from r²SCAN in VASP, lined up by the atoms' potentials in each slab's middle, and followed to the interface along any field there.", "check_against_measurements": {"summary": "The valence offsets were compared with published measurements on 103 pairs, whatever face was measured, and the conduction offsets on 40, many of them derived from measured gaps. They were 0.91 and 0.93 eV off (root mean square). Half of the valence offsets were within 0.38 eV, but 19 missed by over 1 eV, and the worst by 3.9 eV. Sorted afterwards, those with a face that is said to be made neutral by a partly filled plane, or with a warning of a field, did no better than predicting no change, and those with a gap of over 6 eV were about 1.2 eV off. The work and the dipole are unchecked. About a fifth of the library was added after this comparison: most of its magnets, ordered alloys and semimetals, every crystal of over 24 atoms, and those with Pr, Nd or a noble gas.", "properties": {"valence offset": {"bar": "missed, with a mean error in a change of 0.92 eV, against a bar of 0.35 and 1.76 for predicting no change", "least_change_taken_as_resolved": "0.95 eV"}, "conduction offset": {"bar": "missed, with a mean error in a change of 0.70 eV, against a bar of 0.35 and 1.42 for predicting no change", "least_change_taken_as_resolved": "0.95 eV"}}}, "warnings": ["Spin–orbit coupling may close or invert Ge₂Sb₂Te₅'s gap, which these edges don't allow for, so they may be out by a few tenths of an eV.", "Ge₂Sb₂Te₅ is a small ordered cell, which stands for a crystal whose mixed atoms are usually disordered. Its gap and band edges may differ from a random one's by a few tenths of an eV.", "Nothing tests how far the two crystals would react in time, or whether this interface could be grown. Other faces, endings or oxygen contents can give very different values."], "caution": "Some of these results are doubtful; see the notes after them.", "substrate": {"formula": "BaTiO3", "space_group": "P4mm", "lattice_lengths_A": [3.976, 3.976, 4.038], "face": "(110)", "cells_in_the_ending": 1, "outer_planes_before_relaxing": "O, BaTiO at 1.4 Å, O₂ at 2.8 Å (the cut goes through a plane of O₂, and leaves it partly filled, with O)", "on_the_relaxed_bare_face": "each element's outermost atom lies at a depth of 0.0 Å for O, 1.0 Å for Ba and 1.2 Å for Ti", "hse06_gap_eV": 3.28, "r2scan_rvv10_gap_without_spin_orbit_coupling_eV": 2.21, "spin_orbit_coupling_included": true, "bare_ionisation_energy_eV": 6.91, "bare_electron_affinity_eV": 3.62}, "film": {"formula": "Ge2Sb2Te5", "space_group": "P-3m1", "lattice_lengths_A": [4.243, 4.243, 17.33], "face": "(0001)", "cells_in_the_ending": 1, "outer_planes_before_relaxing": "Te, Sb at 1.7 Å", "on_the_relaxed_bare_face": "each element's outermost atom lies at a depth of 0.0 Å for Te, 1.7 Å for Sb and 5.4 Å for Ge", "note": "The lattice lengths are the unstrained crystal's, and the bare levels the strained film's.", "hse06_gap_eV": 0.33, "r2scan_rvv10_gap_without_spin_orbit_coupling_eV": 0.37, "spin_orbit_coupling_included": true, "bare_ionisation_energy_eV": 4.58, "bare_electron_affinity_eV": 4.24}, "fit": "6 cells of Ge₂Sb₂Te₅(0001) on 4 of BaTiO₃(110), with [11-20] along [001], in 90.8 Å² and 248 atoms; the film is strained by +2.0% and −4.8% in the plane and +1.7% along its normal", "values": {"valence_offset_eV": 2.38, "conduction_offset_eV": -0.57, "work_of_separation_J_per_m2": 0.32, "shortest_distance_across_A": 2.81, "interface_dipole_eV": 0.05, "alignment": "straddling (type I), with the lower conduction edge in Ge₂Sb₂Te₅ and the higher valence edge in Ge₂Sb₂Te₅"}, "standard_errors": {}, "definitions": {"valence_offset_eV": "The film's valence edge less the substrate's.", "conduction_offset_eV": "The film's conduction edge less the substrate's.", "work_of_separation_J_per_m2": "The energy to part the interface into two relaxed slabs, with the film still strained.", "shortest_distance_across_A": "The shortest distance between an atom of the substrate and one of the film.", "interface_dipole_eV": "How far joining raises the film's levels against the substrate's, from where a common vacuum level puts them."}, "search": ["the learned potential PET-MAD, with D3's dispersion, relaxed 32 placings, and has a work of separation of 0.35 J/m² for this one", "BaTiO₃ ends, before relaxing and in one cell of its face, in O, BaTiO at 1.4 Å, O₂ at 2.8 Å (the cut goes through a plane of O₂, and leaves it partly filled, with O)", "Ge₂Sb₂Te₅ ends, before relaxing and in one cell of its face, in Te, Sb at 1.7 Å"], "other_endings": [], "bonding": "shortest distance across 2.81 Å (Te–O, the film's atom first); contacts within 1.17 times their covalent radii and 0.7 Å of both atoms' shortest: Te–Ba 2.2 per nm² at 3.68–3.92 Å", "structure": {"cell_A": [[4.038, 0.0, 0.0], [0.0, 22.493, 0.0], [0.0, 0.0, 67.2]], "symbols": "O Ba Ti O O O Ba Ti O O O Ba Ti O O O Ba Ti O O O Ba Ti O O O Ba Ti O O O Ba Ti O O O Ba Ti O O O Ba Ti O O O Ba Ti O O O Ba Ti O O O Ba Ti O O O Ba Ti O O O Ba Ti O O O Ba Ti O O O Ba Ti O O O Ba Ti O O O Ba Ti O O O Ba Ti O O O Ba Ti O O O Ba Ti O O O Ba Ti O O O Ba Ti O O O Ba Ti O O O Ba Ti O O O Ba Ti O O O Ba Ti O O O Ba Ti O O Te Sb Te Ge Te Ge Te Sb Te Te Sb Te Ge Te Ge Te Sb Te Te Sb Te Ge Te Ge Te Sb Te Te Sb Te Ge Te Ge Te Sb Te Te Sb Te Ge Te Ge Te Sb Te Te Sb Te Ge Te Ge Te Sb Te Te Sb Te Ge Te Ge Te Sb Te Te Sb Te Ge Te Ge Te Sb Te Te Sb Te Ge Te Ge Te Sb Te Te Sb Te Ge Te Ge Te Sb Te Te Sb Te Ge Te Ge Te Sb Te Te Sb Te Ge Te Ge Te Sb Te", "substrate_atoms": 140, "positions_from_the_learned_potential_A": [[1.97, 1.4, 6.72], [4.04, 22.49, 7.74], [2.06, 2.59, 7.98], [3.96, 2.93, 7.9], [1.96, 4.35, 9.23], [1.98, 1.46, 9.39], [0.02, 2.79, 10.74], [2.1, 22.41, 10.7], [3.95, 22.48, 10.69], [1.97, 1.41, 12.12], [1.97, 4.22, 12.12], [0.01, 0.0, 13.53], [2.09, 2.81, 13.53], [3.95, 2.81, 13.53], [1.97, 4.22, 14.93], [1.97, 1.41, 14.93], [0.01, 2.81, 16.34], [2.09, 0.0, 16.34], [3.95, 0.0, 16.34], [1.97, 1.41, 17.75], [1.97, 4.22, 17.75], [0.01, 0.0, 19.15], [2.09, 2.81, 19.15], [3.95, 2.81, 19.15], [1.98, 4.25, 20.59], [1.97, 1.45, 20.52], [0.01, 2.83, 21.92], [2.1, 22.45, 21.97], [3.94, 0.04, 21.98], [1.98, 1.53, 23.23], [1.95, 4.39, 23.46], [4.02, 0.02, 24.95], [2.06, 2.64, 24.65], [3.95, 2.95, 24.77], [1.95, 1.38, 25.88], [1.97, 7.02, 6.72], [4.04, 5.62, 7.74], [2.06, 8.22, 7.98], [3.96, 8.55, 7.9], [1.96, 9.98, 9.23], [1.98, 7.08, 9.39], [0.02, 8.41, 10.74], [2.1, 5.54, 10.7], [3.95, 5.61, 10.69], [1.97, 7.03, 12.12], [1.97, 9.84, 12.12], [0.01, 5.62, 13.53], [2.09, 8.43, 13.53], [3.95, 8.43, 13.53], [1.97, 9.84, 14.93], [1.97, 7.03, 14.93], [0.01, 8.43, 16.34], [2.09, 5.62, 16.34], [3.95, 5.62, 16.34], [1.97, 7.03, 17.75], [1.97, 9.84, 17.75], [0.01, 5.62, 19.15], [2.09, 8.43, 19.15], [3.95, 8.43, 19.15], [1.98, 9.86, 20.6], [1.97, 7.07, 20.54], [0.01, 8.46, 21.95], [2.1, 5.58, 21.98], [3.94, 5.66, 21.99], [1.98, 7.13, 23.3], [1.96, 10.03, 23.48], [4.03, 5.66, 24.91], [2.05, 8.26, 24.72], [3.97, 8.58, 24.78], [1.98, 7.04, 25.97], [1.97, 12.64, 6.72], [4.04, 11.24, 7.74], [2.06, 13.84, 7.98], [3.96, 14.17, 7.9], [1.96, 15.6, 9.23], [1.98, 12.7, 9.39], [0.02, 14.04, 10.74], [2.1, 11.16, 10.7], [3.95, 11.24, 10.69], [1.97, 12.65, 12.12], [1.97, 15.46, 12.12], [0.01, 11.25, 13.53], [2.09, 14.06, 13.53], [3.95, 14.06, 13.53], [1.97, 15.46, 14.93], [1.97, 12.65, 14.93], [0.01, 14.06, 16.34], [2.09, 11.25, 16.34], [3.95, 11.25, 16.34], [1.97, 12.65, 17.75], [1.97, 15.46, 17.75], [0.01, 11.25, 19.15], [2.09, 14.06, 19.15], [3.95, 14.06, 19.15], [1.98, 15.49, 20.6], [1.97, 12.7, 20.53], [0.02, 14.06, 21.94], [2.1, 11.19, 22.01], [3.95, 11.28, 22.0], [1.99, 12.76, 23.3], [1.96, 15.65, 23.49], [4.04, 11.26, 25.03], [2.07, 13.9, 24.7], [3.97, 14.23, 24.8], [1.98, 12.7, 25.98], [1.97, 18.27, 6.72], [4.04, 16.86, 7.74], [2.06, 19.46, 7.98], [3.96, 19.8, 7.9], [1.96, 21.22, 9.23], [1.98, 18.33, 9.39], [0.02, 19.66, 10.74], [2.1, 16.79, 10.7], [3.95, 16.86, 10.69], [1.97, 18.28, 12.12], [1.97, 21.09, 12.12], [0.01, 16.87, 13.53], [2.09, 19.68, 13.53], [3.95, 19.68, 13.53], [1.97, 21.09, 14.93], [1.97, 18.28, 14.93], [0.01, 19.68, 16.34], [2.09, 16.87, 16.34], [3.95, 16.87, 16.34], [1.97, 18.28, 17.75], [1.97, 21.09, 17.75], [0.01, 16.87, 19.15], [2.09, 19.68, 19.15], [3.95, 19.68, 19.15], [1.98, 21.12, 20.59], [1.97, 18.32, 20.53], [0.01, 19.68, 21.91], [2.1, 16.81, 22.0], [3.94, 16.9, 22.0], [1.97, 18.37, 23.28], [1.95, 21.29, 23.46], [4.04, 16.95, 24.99], [2.06, 19.55, 24.64], [3.96, 19.84, 24.7], [1.95, 18.44, 25.98], [2.15, 4.93, 60.48], [0.12, 3.62, 58.76], [0.12, 6.05, 56.71], [2.14, 4.72, 55.04], [0.12, 3.47, 53.29], [0.12, 5.96, 51.55], [2.14, 4.69, 49.86], [0.12, 3.42, 47.8], [0.12, 5.89, 46.07], [2.14, 4.8, 42.88], [0.12, 3.52, 41.16], [0.12, 6.0, 39.1], [2.14, 4.72, 37.42], [0.12, 3.47, 35.67], [0.12, 5.96, 33.92], [2.16, 4.71, 32.28], [0.13, 3.3, 30.32], [0.12, 5.7, 28.57], [0.13, 8.68, 60.48], [2.14, 7.37, 58.76], [2.14, 9.79, 56.71], [0.12, 8.47, 55.04], [2.14, 7.22, 53.29], [2.14, 9.71, 51.55], [0.12, 8.44, 49.86], [2.14, 7.16, 47.8], [2.14, 9.64, 46.07], [0.12, 8.55, 42.88], [2.14, 7.27, 41.16], [2.14, 9.75, 39.1], [0.12, 8.47, 37.42], [2.14, 7.22, 35.67], [2.14, 9.71, 33.92], [0.12, 8.39, 32.26], [2.14, 7.09, 30.19], [2.14, 9.56, 28.37], [2.15, 12.43, 60.48], [0.12, 11.12, 58.76], [0.12, 13.54, 56.71], [2.14, 12.22, 55.04], [0.12, 10.97, 53.29], [0.12, 13.46, 51.55], [2.14, 12.19, 49.86], [0.12, 10.91, 47.8], [0.12, 13.38, 46.07], [2.14, 12.3, 42.88], [0.12, 11.02, 41.16], [0.12, 13.49, 39.1], [2.14, 12.22, 37.42], [0.12, 10.97, 35.67], [0.12, 13.46, 33.92], [2.14, 12.08, 32.26], [0.12, 10.83, 30.15], [0.11, 13.29, 28.48], [0.13, 16.18, 60.48], [2.14, 14.87, 58.76], [2.14, 17.29, 56.71], [0.12, 15.97, 55.04], [2.14, 14.72, 53.29], [2.14, 17.21, 51.55], [0.12, 15.94, 49.86], [2.14, 14.66, 47.8], [2.14, 17.13, 46.07], [0.12, 16.05, 42.88], [2.14, 14.77, 41.16], [2.14, 17.24, 39.1], [0.12, 15.97, 37.42], [2.14, 14.72, 35.67], [2.14, 17.21, 33.92], [0.11, 15.92, 32.25], [2.14, 14.52, 30.2], [2.14, 16.84, 28.46], [2.15, 19.92, 60.48], [0.12, 18.62, 58.76], [0.12, 21.04, 56.71], [2.14, 19.72, 55.04], [0.12, 18.46, 53.29], [0.12, 20.96, 51.55], [2.14, 19.69, 49.86], [0.12, 18.41, 47.8], [0.12, 20.88, 46.07], [2.14, 19.8, 42.88], [0.12, 18.52, 41.16], [0.12, 20.99, 39.1], [2.14, 19.72, 37.42], [0.12, 18.46, 35.67], [0.12, 20.96, 33.92], [2.14, 19.61, 32.17], [0.12, 18.24, 30.2], [0.13, 20.79, 28.43], [0.13, 1.18, 60.48], [2.14, 22.37, 58.76], [2.14, 2.3, 56.71], [0.12, 0.97, 55.04], [2.14, 22.21, 53.29], [2.14, 2.22, 51.55], [0.12, 0.94, 49.86], [2.14, 22.16, 47.8], [2.14, 2.14, 46.07], [0.12, 1.06, 42.88], [2.14, 22.27, 41.16], [2.14, 2.25, 39.1], [0.12, 0.97, 37.42], [2.14, 22.21, 35.67], [2.14, 2.22, 33.92], [0.13, 0.87, 32.28], [2.15, 22.07, 30.15], [2.17, 2.13, 28.57]], "relaxed_positions_A": [[1.97, 1.4, 6.72], [4.04, 22.49, 7.74], [2.06, 2.59, 7.98], [3.96, 2.93, 7.9], [1.96, 4.35, 9.23], [1.98, 1.46, 9.39], [0.02, 2.79, 10.74], [2.1, 22.41, 10.7], [3.95, 22.48, 10.69], [1.97, 1.41, 12.12], [1.97, 4.22, 12.12], [0.01, 0.0, 13.53], [2.09, 2.81, 13.53], [3.95, 2.81, 13.53], [1.97, 4.22, 14.93], [1.97, 1.41, 14.93], [0.01, 2.81, 16.34], [2.09, 0.0, 16.34], [3.95, 0.0, 16.34], [1.97, 1.41, 17.75], [1.97, 4.22, 17.75], [0.01, 0.0, 19.15], [2.09, 2.81, 19.15], [3.95, 2.81, 19.15], [1.98, 4.25, 20.59], [1.97, 1.45, 20.52], [0.0, 2.84, 21.93], [2.1, 22.45, 21.96], [3.94, 0.04, 21.97], [1.98, 1.53, 23.23], [1.95, 4.39, 23.45], [4.01, 0.02, 24.91], [2.04, 2.64, 24.65], [3.95, 2.95, 24.75], [1.95, 1.37, 25.87], [1.97, 7.02, 6.72], [4.04, 5.62, 7.74], [2.06, 8.22, 7.98], [3.96, 8.55, 7.9], [1.96, 9.98, 9.23], [1.98, 7.08, 9.39], [0.02, 8.41, 10.74], [2.1, 5.54, 10.7], [3.95, 5.61, 10.69], [1.97, 7.03, 12.12], [1.97, 9.84, 12.12], [0.01, 5.62, 13.53], [2.09, 8.43, 13.53], [3.95, 8.43, 13.53], [1.97, 9.84, 14.93], [1.97, 7.03, 14.93], [0.01, 8.43, 16.34], [2.09, 5.62, 16.34], [3.95, 5.62, 16.34], [1.97, 7.03, 17.75], [1.97, 9.84, 17.75], [0.01, 5.62, 19.15], [2.09, 8.43, 19.15], [3.95, 8.43, 19.15], [1.98, 9.87, 20.6], [1.97, 7.07, 20.54], [0.01, 8.46, 21.96], [2.1, 5.59, 21.97], [3.94, 5.66, 21.98], [1.98, 7.13, 23.29], [1.97, 10.03, 23.48], [4.03, 5.66, 24.9], [2.04, 8.25, 24.73], [3.98, 8.58, 24.78], [1.98, 7.03, 25.96], [1.97, 12.64, 6.72], [4.04, 11.24, 7.74], [2.06, 13.84, 7.98], [3.96, 14.17, 7.9], [1.96, 15.6, 9.23], [1.98, 12.7, 9.39], [0.02, 14.04, 10.74], [2.1, 11.16, 10.7], [3.95, 11.24, 10.69], [1.97, 12.65, 12.12], [1.97, 15.46, 12.12], [0.01, 11.25, 13.53], [2.09, 14.06, 13.53], [3.95, 14.06, 13.53], [1.97, 15.46, 14.93], [1.97, 12.65, 14.93], [0.01, 14.06, 16.34], [2.09, 11.25, 16.34], [3.95, 11.25, 16.34], [1.97, 12.65, 17.75], [1.97, 15.46, 17.75], [0.01, 11.25, 19.15], [2.09, 14.06, 19.15], [3.95, 14.06, 19.15], [1.98, 15.49, 20.6], [1.97, 12.7, 20.54], [0.01, 14.07, 21.95], [2.1, 11.2, 22.0], [3.95, 11.28, 22.0], [1.99, 12.76, 23.3], [1.96, 15.66, 23.48], [4.04, 11.27, 24.97], [2.06, 13.9, 24.7], [3.97, 14.22, 24.78], [1.99, 12.7, 25.97], [1.97, 18.27, 6.72], [4.04, 16.86, 7.74], [2.06, 19.46, 7.98], [3.96, 19.8, 7.9], [1.96, 21.22, 9.23], [1.98, 18.33, 9.39], [0.02, 19.66, 10.74], [2.1, 16.79, 10.7], [3.95, 16.86, 10.69], [1.97, 18.28, 12.12], [1.97, 21.09, 12.12], [0.01, 16.87, 13.53], [2.09, 19.68, 13.53], [3.95, 19.68, 13.53], [1.97, 21.09, 14.93], [1.97, 18.28, 14.93], [0.01, 19.68, 16.34], [2.09, 16.87, 16.34], [3.95, 16.87, 16.34], [1.97, 18.28, 17.75], [1.97, 21.09, 17.75], [0.01, 16.87, 19.15], [2.09, 19.68, 19.15], [3.95, 19.68, 19.15], [1.98, 21.12, 20.58], [1.97, 18.32, 20.53], [0.01, 19.69, 21.92], [2.1, 16.82, 21.99], [3.95, 16.9, 21.99], [1.98, 18.37, 23.27], [1.95, 21.29, 23.45], [4.03, 16.95, 24.96], [2.05, 19.55, 24.64], [3.96, 19.83, 24.69], [1.96, 18.42, 25.96], [2.15, 4.94, 60.51], [0.13, 3.63, 58.79], [0.12, 6.05, 56.75], [2.14, 4.73, 55.07], [0.13, 3.48, 53.32], [0.12, 5.97, 51.58], [2.14, 4.7, 49.9], [0.12, 3.42, 47.83], [0.13, 5.9, 46.1], [2.14, 4.81, 42.92], [0.12, 3.53, 41.19], [0.12, 6.0, 39.13], [2.14, 4.73, 37.45], [0.13, 3.48, 35.7], [0.12, 5.97, 33.96], [2.16, 4.7, 32.31], [0.12, 3.32, 30.34], [0.12, 5.69, 28.57], [0.13, 8.69, 60.51], [2.14, 7.38, 58.79], [2.14, 9.8, 56.75], [0.12, 8.48, 55.07], [2.15, 7.23, 53.32], [2.14, 9.72, 51.58], [0.13, 8.45, 49.9], [2.14, 7.17, 47.83], [2.14, 9.64, 46.1], [0.13, 8.56, 42.92], [2.14, 7.28, 41.19], [2.14, 9.75, 39.13], [0.12, 8.48, 37.45], [2.15, 7.23, 35.7], [2.14, 9.72, 33.96], [0.12, 8.39, 32.25], [2.14, 7.08, 30.22], [2.13, 9.53, 28.39], [2.15, 12.44, 60.51], [0.13, 11.13, 58.79], [0.12, 13.55, 56.75], [2.14, 12.23, 55.07], [0.13, 10.98, 53.32], [0.12, 13.47, 51.58], [2.14, 12.2, 49.9], [0.12, 10.92, 47.83], [0.13, 13.39, 46.1], [2.14, 12.31, 42.92], [0.12, 11.03, 41.19], [0.12, 13.5, 39.13], [2.14, 12.23, 37.45], [0.13, 10.98, 35.7], [0.12, 13.47, 33.96], [2.14, 12.08, 32.27], [0.12, 10.85, 30.16], [0.11, 13.29, 28.46], [0.13, 16.18, 60.51], [2.14, 14.88, 58.79], [2.14, 17.3, 56.75], [0.12, 15.98, 55.07], [2.15, 14.72, 53.32], [2.14, 17.22, 51.58], [0.13, 15.95, 49.9], [2.14, 14.67, 47.83], [2.14, 17.14, 46.1], [0.13, 16.06, 42.92], [2.14, 14.78, 41.19], [2.14, 17.25, 39.13], [0.12, 15.98, 37.45], [2.15, 14.72, 35.7], [2.14, 17.22, 33.96], [0.12, 15.91, 32.27], [2.14, 14.52, 30.2], [2.14, 16.86, 28.47], [2.15, 19.93, 60.51], [0.13, 18.63, 58.79], [0.12, 21.05, 56.75], [2.14, 19.73, 55.07], [0.13, 18.47, 53.32], [0.12, 20.97, 51.58], [2.14, 19.7, 49.9], [0.12, 18.42, 47.83], [0.13, 20.89, 46.1], [2.14, 19.81, 42.92], [0.12, 18.52, 41.19], [0.12, 21.0, 39.13], [2.14, 19.73, 37.45], [0.13, 18.47, 35.7], [0.12, 20.97, 33.96], [2.14, 19.6, 32.19], [0.12, 18.25, 30.23], [0.13, 20.77, 28.42], [0.13, 1.19, 60.51], [2.14, 22.37, 58.79], [2.14, 2.31, 56.75], [0.12, 0.98, 55.07], [2.15, 22.22, 53.32], [2.14, 2.22, 51.58], [0.13, 0.95, 49.9], [2.14, 22.17, 47.83], [2.14, 2.15, 46.1], [0.13, 1.06, 42.92], [2.14, 22.27, 41.19], [2.14, 2.26, 39.13], [0.12, 0.98, 37.45], [2.15, 22.22, 35.7], [2.14, 2.22, 33.96], [0.13, 0.86, 32.27], [2.15, 22.08, 30.16], [2.17, 2.11, 28.57]], "largest_force_eV_per_A": 0.03}, "notes_on_the_results": {"warnings": ["BaTiO₃'s bare levels, and so the dipole, are those of its partly filled plane, and may be far from a real surface's. So may the line-up, where the crystals hardly bond."]}, "run_times": ["structure search with the learned potential PET-MAD and D3 (248 atoms): 585 s on 16 vCPUs (AMD EPYC).", "r²SCAN+rVV10 potentials and edges of a bulk crystal in our DFT code, 2 runs (5 to 9 atoms): 7 to 9 s each on 16 vCPUs (AMD EPYC, Intel Xeon).", "HSE06 band edges of a bulk crystal in our DFT code, 2 runs (5 to 9 atoms): 14 to 17 s each on 16 vCPUs (AMD EPYC, Intel Xeon).", "r²SCAN+rVV10 relaxation of a slab in our DFT code (248 atoms): 835 s on 60 vCPUs (Intel Xeon).", "r²SCAN+rVV10 single point of a slab in our DFT code (248 atoms): 601 s on 60 vCPUs (AMD EPYC).", "r²SCAN+rVV10 relaxation of a slab in our DFT code, 2 runs (108 to 140 atoms): 74 to 166 s each on 16 vCPUs (AMD EPYC).", "r²SCAN+rVV10 single point of a slab in our DFT code, 2 runs (108 to 140 atoms): 162 to 186 s each on 16 vCPUs (Intel Xeon)."]}